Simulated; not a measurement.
{"formula": "LaO(NO3)", "space_group": "Pcca", "property": "infrared spectrum", "method": {"name": "r²SCAN+rVV10, from the harmonic vibrations at Γ and the Born charges, with the response to a field in r²SCAN", "program": "our DFT code", "known_error": "In our tests of r²SCAN on 200 measured infrared and Raman lines of 41 crystals, half of the frequencies were within 1.6% and nine in ten within 7%, soft ones worst, but no intensity was compared with a measurement."}, "notes": ["By symmetry, the optical modes are 7Ag + 10B1g + 8B2g + 11B3g, seen in Raman spectra alone; 9B1u + 7B2u + 10B3u, seen in infrared spectra alone; and 7Au, seen in neither.", "Only a few kinds of bond are examined in naming a mode's motion, so it may also stretch others.", "The lines are at their harmonic, transverse frequencies. Stability away from Γ wasn't calculated. Intensities are areas, averaged over directions and for a mole of the formula as it's written. A relative one has the largest as 100, and is null where symmetry forbids the line. Brackets give the direction of the field that is absorbed. Only the main shares of the kinetic energy are given.", "The remaining notes are on the crystal's structure and ground state.", "Only estimates put some other structures of this formula higher, so one may still be lower. They rest partly on a stored DFT result in VASP's r²SCAN+rVV10, shifted by a fit to the scale of our DFT code's r²SCAN+rVV10, and partly on a structure that a learned potential relaxed, and DFT didn't.", "The gap in r²SCAN+rVV10 is typically 20 to 30% too narrow, by our tests."], "structure": {"cell": {"a": 5.818, "b": 9.024, "c": 5.817}, "sites": [["La", "4c", 0, 0.1353, 0.25], ["N", "4c", 0, 0.6287, 0.25], ["O", "4c", 0, 0.4954, 0.25], ["O", "4d", 0.25, 0, 0.0107], ["O", "8f", 0.1303, 0.2965, 0.8835]], "relaxed_in": "r²SCAN+rVV10", "starting_structure": "a guess, made by putting other elements into another crystal's structure, and relaxing or resizing it with learned potentials"}, "values": {"infrared_active_lines": 26, "strongest_line_cm-1": 1564, "its_intensity_km_per_mol": 1145, "total_intensity_km_per_mol": 4463, "highest_polar_longitudinal_frequency_cm-1": 1635, "lines": [{"frequency_cm-1": 44, "symmetry": "B3u (∥ a)", "relative_intensity": 0, "raman_active": false, "kinetic_energy": "O 85%", "motion": "shifts NO₃ groups"}, {"frequency_cm-1": 57, "symmetry": "B3g", "relative_intensity": null, "raman_active": true, "kinetic_energy": "O 82%", "motion": "shifts NO₃ groups"}, {"frequency_cm-1": 74, "symmetry": "B1u (∥ c)", "relative_intensity": 0, "raman_active": false, "kinetic_energy": "O 89%", "motion": "turns NO₃ groups"}, {"frequency_cm-1": 77, "symmetry": "B1g", "relative_intensity": null, "raman_active": true, "kinetic_energy": "O 89%", "motion": "turns NO₃ groups"}, {"frequency_cm-1": 94, "symmetry": "B3u (∥ a)", "relative_intensity": 1, "raman_active": false, "kinetic_energy": "O 66%, La 23%"}, {"frequency_cm-1": 117, "symmetry": "B3g", "relative_intensity": null, "raman_active": true, "kinetic_energy": "La 81%"}, {"frequency_cm-1": 120, "symmetry": "B2g", "relative_intensity": null, "raman_active": true, "kinetic_energy": "La 79%, O 18%"}, {"frequency_cm-1": 120, "symmetry": "B1u (∥ c)", "relative_intensity": 4, "raman_active": false, "kinetic_energy": "O 73%, La 17%"}, {"frequency_cm-1": 121, "symmetry": "B1g", "relative_intensity": null, "raman_active": true, "kinetic_energy": "La 85%"}, {"frequency_cm-1": 125, "symmetry": "Au", "relative_intensity": null, "raman_active": false, "kinetic_energy": "La 88%"}, {"frequency_cm-1": 128, "symmetry": "B3u (∥ a)", "relative_intensity": 0, "raman_active": false, "kinetic_energy": "La 90%"}, {"frequency_cm-1": 128, "symmetry": "B3g", "relative_intensity": null, "raman_active": true, "kinetic_energy": "La 92%"}, {"frequency_cm-1": 142, "symmetry": "B3u (∥ a)", "relative_intensity": 3, "raman_active": false, "kinetic_energy": "O 89%", "motion": "turns NO₃ groups"}, {"frequency_cm-1": 143, "symmetry": "B3g", "relative_intensity": null, "raman_active": true, "kinetic_energy": "O 82%", "motion": "turns NO₃ groups"}, {"frequency_cm-1": 145, "symmetry": "B2u (∥ b)", "relative_intensity": 11, "raman_active": false, "kinetic_energy": "O 56%, La 30%", "motion": "shifts NO₃ groups"}, {"frequency_cm-1": 155, "symmetry": "B2g", "relative_intensity": null, "raman_active": true, "kinetic_energy": "O 64%, La 20%, N 15%", "motion": "shifts NO₃ groups"}, {"frequency_cm-1": 159, "symmetry": "Au", "relative_intensity": null, "raman_active": false, "kinetic_energy": "O 73%, N 16%", "motion": "shifts NO₃ groups"}, {"frequency_cm-1": 162, "symmetry": "Ag", "relative_intensity": null, "raman_active": true, "kinetic_energy": "La 51%, O 38%"}, {"frequency_cm-1": 169, "symmetry": "B1g", "relative_intensity": null, "raman_active": true, "kinetic_energy": "O 79%", "motion": "shifts NO₃ groups"}, {"frequency_cm-1": 175, "symmetry": "B1u (∥ c)", "relative_intensity": 0, "raman_active": false, "kinetic_energy": "O 81%, N 15%", "motion": "shifts NO₃ groups"}, {"frequency_cm-1": 177, "symmetry": "B3g", "relative_intensity": null, "raman_active": true, "kinetic_energy": "O 91%", "motion": "turns NO₃ groups"}, {"frequency_cm-1": 192, "symmetry": "B1g", "relative_intensity": null, "raman_active": true, "kinetic_energy": "O 79%", "motion": "stretches La–O"}, {"frequency_cm-1": 196, "symmetry": "B3g", "relative_intensity": null, "raman_active": true, "kinetic_energy": "O 79%", "motion": "stretches La–O"}, {"frequency_cm-1": 197, "symmetry": "B1g", "relative_intensity": null, "raman_active": true, "kinetic_energy": "O 82%", "motion": "turns NO₃ groups"}, {"frequency_cm-1": 203, "symmetry": "B1u (∥ c)", "relative_intensity": 4, "raman_active": false, "kinetic_energy": "O 87%", "motion": "turns NO₃ groups"}, {"frequency_cm-1": 204, "symmetry": "B2u (∥ b)", "relative_intensity": 0, "raman_active": false, "kinetic_energy": "O 100%", "motion": "turns NO₃ groups"}, {"frequency_cm-1": 205, "symmetry": "B3u (∥ a)", "relative_intensity": 5, "raman_active": false, "kinetic_energy": "O 88%", "motion": "turns NO₃ groups"}, {"frequency_cm-1": 208, "symmetry": "B1u (∥ c)", "relative_intensity": 0, "raman_active": false, "kinetic_energy": "La 92%"}, {"frequency_cm-1": 214, "symmetry": "B1g", "relative_intensity": null, "raman_active": true, "kinetic_energy": "La 85%"}, {"frequency_cm-1": 216, "symmetry": "Ag", "relative_intensity": null, "raman_active": true, "kinetic_energy": "O 91%", "motion": "turns NO₃ groups"}, {"frequency_cm-1": 233, "symmetry": "Ag", "relative_intensity": null, "raman_active": true, "kinetic_energy": "O 58%, La 33%", "motion": "stretches La–O"}, {"frequency_cm-1": 244, "symmetry": "B2g", "relative_intensity": null, "raman_active": true, "kinetic_energy": "O 98%", "motion": "turns NO₃ groups"}, {"frequency_cm-1": 250, "symmetry": "Au", "relative_intensity": null, "raman_active": false, "kinetic_energy": "O 96%", "motion": "turns NO₃ groups"}, {"frequency_cm-1": 262, "symmetry": "B2u (∥ b)", "relative_intensity": 0, "raman_active": false, "kinetic_energy": "O 99%", "motion": "stretches La–O"}, {"frequency_cm-1": 263, "symmetry": "B3u (∥ a)", "relative_intensity": 26, "raman_active": false, "kinetic_energy": "O 94%", "motion": "stretches La–O"}, {"frequency_cm-1": 280, "symmetry": "Ag", "relative_intensity": null, "raman_active": true, "kinetic_energy": "O 90%", "motion": "stretches La–O"}, {"frequency_cm-1": 299, "symmetry": "B1u (∥ c)", "relative_intensity": 54, "raman_active": false, "kinetic_energy": "O 88%", "motion": "stretches La–O"}, {"frequency_cm-1": 301, "symmetry": "B3g", "relative_intensity": null, "raman_active": true, "kinetic_energy": "O 99%", "motion": "stretches La–O"}, {"frequency_cm-1": 319, "symmetry": "B2g", "relative_intensity": null, "raman_active": true, "kinetic_energy": "O 99%", "motion": "stretches La–O"}, {"frequency_cm-1": 341, "symmetry": "B3u (∥ a)", "relative_intensity": 27, "raman_active": false, "kinetic_energy": "O 96%", "motion": "stretches La–O"}, {"frequency_cm-1": 427, "symmetry": "B1g", "relative_intensity": null, "raman_active": true, "kinetic_energy": "O 100%", "motion": "stretches La–O"}, {"frequency_cm-1": 430, "symmetry": "B3g", "relative_intensity": null, "raman_active": true, "kinetic_energy": "O 100%", "motion": "stretches La–O"}, {"frequency_cm-1": 482, "symmetry": "B2u (∥ b)", "relative_intensity": 30, "raman_active": false, "kinetic_energy": "O 93%", "motion": "stretches La–O"}, {"frequency_cm-1": 532, "symmetry": "Au", "relative_intensity": null, "raman_active": false, "kinetic_energy": "O 99%", "motion": "stretches La–O"}, {"frequency_cm-1": 537, "symmetry": "B2g", "relative_intensity": null, "raman_active": true, "kinetic_energy": "O 99%", "motion": "stretches La–O"}, {"frequency_cm-1": 693, "symmetry": "Ag", "relative_intensity": null, "raman_active": true, "kinetic_energy": "O 92%", "motion": "bends NO₃ groups"}, {"frequency_cm-1": 694, "symmetry": "B2g", "relative_intensity": null, "raman_active": true, "kinetic_energy": "O 91%", "motion": "bends NO₃ groups"}, {"frequency_cm-1": 694, "symmetry": "Au", "relative_intensity": null, "raman_active": false, "kinetic_energy": "O 91%", "motion": "bends NO₃ groups"}, {"frequency_cm-1": 699, "symmetry": "B2u (∥ b)", "relative_intensity": 0, "raman_active": false, "kinetic_energy": "O 91%", "motion": "bends NO₃ groups"}, {"frequency_cm-1": 709, "symmetry": "B3u (∥ a)", "relative_intensity": 0, "raman_active": false, "kinetic_energy": "O 94%", "motion": "bends NO₃ groups"}, {"frequency_cm-1": 711, "symmetry": "B3g", "relative_intensity": null, "raman_active": true, "kinetic_energy": "O 94%", "motion": "bends NO₃ groups"}, {"frequency_cm-1": 714, "symmetry": "B1u (∥ c)", "relative_intensity": 0, "raman_active": false, "kinetic_energy": "O 95%", "motion": "bends NO₃ groups"}, {"frequency_cm-1": 716, "symmetry": "B1g", "relative_intensity": null, "raman_active": true, "kinetic_energy": "O 95%", "motion": "bends NO₃ groups"}, {"frequency_cm-1": 816, "symmetry": "B3u (∥ a)", "relative_intensity": 1, "raman_active": false, "kinetic_energy": "N 76%, O 24%", "motion": "bends NO₃ groups"}, {"frequency_cm-1": 816, "symmetry": "B3g", "relative_intensity": null, "raman_active": true, "kinetic_energy": "N 76%, O 24%", "motion": "bends NO₃ groups"}, {"frequency_cm-1": 817, "symmetry": "B1u (∥ c)", "relative_intensity": 1, "raman_active": false, "kinetic_energy": "N 76%, O 24%", "motion": "bends NO₃ groups"}, {"frequency_cm-1": 817, "symmetry": "B1g", "relative_intensity": null, "raman_active": true, "kinetic_energy": "N 76%, O 24%", "motion": "bends NO₃ groups"}, {"frequency_cm-1": 1061, "symmetry": "B2g", "relative_intensity": null, "raman_active": true, "kinetic_energy": "O 95%", "motion": "stretches N–O"}, {"frequency_cm-1": 1062, "symmetry": "Au", "relative_intensity": null, "raman_active": false, "kinetic_energy": "O 95%", "motion": "stretches N–O"}, {"frequency_cm-1": 1068, "symmetry": "B2u (∥ b)", "relative_intensity": 11, "raman_active": false, "kinetic_energy": "O 95%", "motion": "stretches N–O symmetrically"}, {"frequency_cm-1": 1073, "symmetry": "Ag", "relative_intensity": null, "raman_active": true, "kinetic_energy": "O 96%", "motion": "stretches N–O symmetrically"}, {"frequency_cm-1": 1237, "symmetry": "B3g", "relative_intensity": null, "raman_active": true, "kinetic_energy": "N 74%, O 26%", "motion": "stretches N–O antisymmetrically"}, {"frequency_cm-1": 1239, "symmetry": "B1g", "relative_intensity": null, "raman_active": true, "kinetic_energy": "N 73%, O 27%", "motion": "stretches N–O antisymmetrically"}, {"frequency_cm-1": 1239, "symmetry": "B3u (∥ a)", "relative_intensity": 52, "raman_active": false, "kinetic_energy": "N 74%, O 26%", "motion": "stretches N–O antisymmetrically"}, {"frequency_cm-1": 1240, "symmetry": "B1u (∥ c)", "relative_intensity": 55, "raman_active": false, "kinetic_energy": "N 73%, O 27%", "motion": "stretches N–O antisymmetrically"}, {"frequency_cm-1": 1540, "symmetry": "Au", "relative_intensity": null, "raman_active": false, "kinetic_energy": "N 64%, O 36%", "motion": "stretches N–O antisymmetrically"}, {"frequency_cm-1": 1541, "symmetry": "B2g", "relative_intensity": null, "raman_active": true, "kinetic_energy": "N 64%, O 36%", "motion": "stretches N–O antisymmetrically"}, {"frequency_cm-1": 1564, "symmetry": "B2u (∥ b)", "relative_intensity": 100, "raman_active": false, "kinetic_energy": "N 65%, O 35%", "motion": "stretches N–O antisymmetrically"}, {"frequency_cm-1": 1590, "symmetry": "Ag", "relative_intensity": null, "raman_active": true, "kinetic_energy": "N 66%, O 34%", "motion": "stretches N–O antisymmetrically"}]}, "ground_state": {"method": "r²SCAN+rVV10", "program": "our DFT code", "energy_above_hull_meV_per_atom": 0, "magnetic_order": "none"}, "notes_on_the_results": {"notes": ["The Born charges, as means over directions and each element's atoms, are 4.13 for La, 2.25 for N and −1.60 for O. A line's dipole needn't follow from the mean Born charges, since their principal values run from 0.09 to 3.38 for N and from −2.95 to −0.16 for O."]}, "run_times": {"this_property": ["Our DFT code, r²SCAN+rVV10 finite-difference Γ-point phonons with their ground state (24 atoms, 36 k-points): 87 s on 16 vCPUs (AMD EPYC).", "Our DFT code, r²SCAN DFPT permittivity and Born charges with their ground state (24 atoms, 36 k-points, further k-points of its own for the field's response): 18 s on 16 vCPUs (AMD EPYC).", "Together these used 28 vCPU-minutes."]}}